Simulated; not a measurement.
{"material": "R-3 CaSnO₃(01-12) on P2₁/m V₂O₅(001)", "family": "junctions of semiconductors and insulators", "design": {"substrate": "V2O5", "film": "CaSnO3 R-3", "fit": 1}, "method": "One abrupt interface between two stoichiometric slabs in vacuum, at 0 K, with the film strained to the substrate. Indices are on the axes of each space group's standard setting. Each crystal was relaxed beforehand in r²SCAN+rVV10 in VASP. The learned potential PET-MAD ranked its faces and endings, and with D3 chose the arrangement, and but for magnetic metals and some other magnets set the film's thinning and inner displacements and each slab's far face, which DFT holds as they are. r²SCAN+rVV10 in our DFT code (PAW, 480 eV, dipole correction) relaxed up to 6 Å on each side of the interface, and the same atoms of each slab alone, for up to three pairs of endings. The values are those of the pair with the highest work of separation less the cost of its two cuts, which is the potential's less what the bare slabs gain in DFT. Band edges are those of the unstrained bulk crystals in HSE06, plus any spin–orbit shift from r²SCAN in VASP, lined up by the atoms' potentials in each slab's middle, and followed to the interface along any field there.", "check_against_measurements": {"summary": "The valence offsets were compared with published measurements on 103 pairs, whatever face was measured, and the conduction offsets on 40, many of them derived from measured gaps. They were 0.91 and 0.93 eV off (root mean square). Half of the valence offsets were within 0.38 eV, but 19 missed by over 1 eV, and the worst by 3.9 eV. Sorted afterwards, those with a face that is said to be made neutral by a partly filled plane, or with a warning of a field, did no better than predicting no change, and those with a gap of over 6 eV were about 1.2 eV off. The work and the dipole are unchecked. About a fifth of the library was added after this comparison: most of its magnets, ordered alloys and semimetals, every crystal of over 24 atoms, and those with Pr, Nd or a noble gas.", "properties": {"valence offset": {"bar": "missed, with a mean error in a change of 0.92 eV, against a bar of 0.35 and 1.76 for predicting no change", "least_change_taken_as_resolved": "0.95 eV"}, "conduction offset": {"bar": "missed, with a mean error in a change of 0.70 eV, against a bar of 0.35 and 1.42 for predicting no change", "least_change_taken_as_resolved": "0.95 eV"}}}, "known_limit": "Our DFT code often warns that a k-mesh, which is shifted off Γ, lacks the crystal's symmetry. For 107 bulk crystals with that warning, the HSE06 gaps were within 0.1 eV of VASP's. Its effect on the slabs is untested.", "warnings": ["Nothing tests how far the two crystals would react in time, or whether this interface could be grown. Other faces, endings or oxygen contents can give very different values."], "caution": "Some of these results are doubtful; see the notes after them.", "substrate": {"formula": "V2O5", "space_group": "P2_1/m", "lattice_lengths_A": [6.248, 3.549, 6.996], "face": "(001)", "cells_in_the_ending": 1, "outer_planes_before_relaxing": "O, VO at 1.5 Å, O₂ at 2.2 Å, V at 2.8 Å", "on_the_relaxed_bare_face": "each element's outermost atom lies at a depth of 0.0 Å for O and 1.5 Å for V", "hse06_gap_eV": 2.83, "r2scan_rvv10_gap_without_spin_orbit_coupling_eV": 1.75, "spin_orbit_coupling_included": false, "bare_ionisation_energy_eV": 9.77, "bare_electron_affinity_eV": 6.94}, "film": {"formula": "CaSnO3", "space_group": "R-3", "lattice_lengths_A": [5.504, 5.504, 15.254], "face": "(01-12)", "cells_in_the_ending": 1, "outer_planes_before_relaxing": "O₂, CaSn at 0.5 Å, O₂ at 1.3 Å, CaSnO at 2.2 Å", "on_the_relaxed_bare_face": "each element's outermost atom lies at a depth of 0.0 Å for O, 0.3 Å for Ca and 0.6 Å for Sn", "note": "The lattice lengths are the unstrained crystal's, and the bare levels the strained film's.", "hse06_gap_eV": 4.8, "r2scan_rvv10_gap_without_spin_orbit_coupling_eV": 3.74, "spin_orbit_coupling_included": true, "bare_ionisation_energy_eV": 7.04, "bare_electron_affinity_eV": 2.23}, "fit": "2 cells of CaSnO₃(01-12) on 3 of V₂O₅(001), with [01-1-1] along [100], in 66.5 Å² and 226 atoms; the film is strained by +4.2% and −3.3% in the plane and +0.4% along its normal", "values": {"valence_offset_eV": 1.31, "conduction_offset_eV": 3.28, "work_of_separation_J_per_m2": 0.35, "shortest_distance_across_A": 2.37, "interface_dipole_eV": -1.43, "alignment": "staggered (type II), with the lower conduction edge in V₂O₅ and the higher valence edge in CaSnO₃"}, "standard_errors": {}, "definitions": {"valence_offset_eV": "The film's valence edge less the substrate's.", "conduction_offset_eV": "The film's conduction edge less the substrate's.", "work_of_separation_J_per_m2": "The energy to part the interface into two relaxed slabs, with the film still strained.", "shortest_distance_across_A": "The shortest distance between an atom of the substrate and one of the film.", "interface_dipole_eV": "How far joining raises the film's levels against the substrate's, from where a common vacuum level puts them."}, "search": ["the learned potential PET-MAD, with D3's dispersion, relaxed 32 placings, and has a work of separation of 0.54 J/m² for this one", "V₂O₅ ends, before relaxing and in one cell of its face, in O, VO at 1.5 Å, O₂ at 2.2 Å, V at 2.8 Å", "CaSnO₃ ends, before relaxing and in one cell of its face, in O₂, CaSn at 0.5 Å, O₂ at 1.3 Å, CaSnO at 2.2 Å"], "other_endings": [], "bonding": "shortest distance across 2.37 Å (Ca–O, the film's atom first); contacts within 1.17 times their covalent radii and 0.7 Å of both atoms' shortest: Ca–O 4.5 per nm² at 2.37–2.70 Å", "structure": {"cell_A": [[0.0, 6.248, 0.0], [-10.647, 0.0, 0.0], [0.0, 0.0, 56.0]], "symbols": "O O V O O V O O V O O V O O O O V O O V O O V O O V O O O O V O O V O O V O O V O O O O V O O V O O V O O V O O O O V O O V O O V O O V O O O O V O O V O O V O O V O O O O V O O V O O V O O V O O O O V O O V O O V O O V O O O O V O O V O O V O O V O O O O Ca Sn O O Sn Ca O O O O Ca Sn O O Sn Ca O O O O Ca Sn O O Sn Ca O O O O Ca Sn O O Sn Ca O O O O Ca Sn O O Sn Ca O O O O Ca Sn O O Sn Ca O O O O Ca Sn O O Sn Ca O O O O Ca Sn O O Sn Ca O O O O Ca Sn O O Sn Ca O O O O Ca Sn O O Sn Ca O O", "substrate_atoms": 126, "positions_from_the_learned_potential_A": [[-4.43, 1.88, 7.13], [-4.44, 5.88, 8.51], [-4.43, 1.48, 8.63], [-6.21, 1.51, 9.25], [-4.44, 3.38, 9.38], [-4.44, 4.91, 9.93], [-6.21, 5.21, 10.39], [-4.44, 0.82, 10.87], [-6.21, 1.13, 11.32], [-6.21, 2.66, 11.85], [-4.44, 4.53, 12.02], [-6.21, 4.57, 12.63], [-6.21, 0.15, 12.75], [-4.44, 1.95, 14.12], [-6.21, 4.15, 14.13], [-4.44, 5.95, 15.5], [-4.44, 1.55, 15.65], [-6.21, 1.56, 16.25], [-4.44, 3.43, 16.4], [-4.44, 4.97, 16.93], [-6.21, 5.29, 17.4], [-4.44, 0.85, 17.85], [-6.21, 1.16, 18.32], [-6.21, 2.71, 18.85], [-4.44, 4.58, 19.0], [-6.21, 4.58, 19.6], [-6.21, 0.19, 19.75], [-4.44, 1.99, 21.12], [-6.21, 4.18, 21.13], [-4.42, 6.02, 22.51], [-4.43, 1.61, 22.63], [-6.21, 1.63, 23.24], [-4.43, 3.5, 23.38], [-4.43, 5.03, 23.91], [-6.21, 5.34, 24.37], [-4.43, 0.98, 24.88], [-6.21, 1.3, 25.28], [-6.21, 2.81, 25.83], [-4.44, 4.68, 25.94], [-6.21, 4.76, 26.56], [-6.21, 0.31, 26.74], [-6.06, 4.31, 28.06], [-0.88, 1.88, 7.13], [-0.89, 5.88, 8.51], [-0.89, 1.48, 8.63], [-2.66, 1.51, 9.25], [-0.89, 3.38, 9.38], [-0.89, 4.91, 9.93], [-2.66, 5.21, 10.39], [-0.89, 0.82, 10.87], [-2.67, 1.13, 11.32], [-2.66, 2.66, 11.85], [-0.89, 4.53, 12.02], [-2.66, 4.57, 12.63], [-2.66, 0.15, 12.75], [-0.89, 1.95, 14.12], [-2.66, 4.15, 14.13], [-0.89, 5.95, 15.5], [-0.89, 1.55, 15.65], [-2.66, 1.56, 16.25], [-0.89, 3.43, 16.4], [-0.89, 4.97, 16.93], [-2.66, 5.29, 17.4], [-0.89, 0.85, 17.85], [-2.66, 1.16, 18.32], [-2.66, 2.71, 18.85], [-0.89, 4.58, 19.0], [-2.66, 4.58, 19.6], [-2.66, 0.19, 19.75], [-0.89, 1.99, 21.12], [-2.66, 4.18, 21.13], [-0.88, 6.02, 22.53], [-0.89, 1.62, 22.63], [-2.66, 1.64, 23.26], [-0.89, 3.5, 23.41], [-0.89, 5.04, 23.93], [-2.66, 5.34, 24.4], [-0.89, 0.96, 24.9], [-2.66, 1.28, 25.31], [-2.65, 2.79, 25.89], [-0.9, 4.67, 26.07], [-2.71, 4.73, 26.62], [-2.68, 0.29, 26.77], [-2.92, 4.31, 28.13], [-7.98, 1.88, 7.13], [-7.99, 5.88, 8.51], [-7.98, 1.48, 8.63], [-9.76, 1.51, 9.25], [-7.99, 3.38, 9.38], [-7.99, 4.91, 9.93], [-9.76, 5.21, 10.39], [-7.99, 0.82, 10.87], [-9.76, 1.13, 11.32], [-9.76, 2.66, 11.85], [-7.99, 4.53, 12.02], [-9.76, 4.57, 12.63], [-9.76, 0.15, 12.75], [-7.99, 1.95, 14.12], [-9.76, 4.15, 14.13], [-7.99, 5.95, 15.5], [-7.99, 1.55, 15.65], [-9.76, 1.56, 16.25], [-7.99, 3.43, 16.4], [-7.99, 4.97, 16.93], [-9.76, 5.29, 17.4], [-7.99, 0.85, 17.85], [-9.76, 1.16, 18.32], [-9.76, 2.71, 18.85], [-7.99, 4.58, 19.0], [-9.76, 4.58, 19.6], [-9.76, 0.19, 19.75], [-7.99, 1.99, 21.12], [-9.76, 4.18, 21.13], [-8.0, 6.02, 22.52], [-7.99, 1.61, 22.63], [-9.77, 1.63, 23.25], [-7.99, 3.5, 23.39], [-7.99, 5.03, 23.93], [-9.77, 5.33, 24.42], [-7.99, 0.97, 24.87], [-9.76, 1.28, 25.29], [-9.76, 2.8, 25.84], [-7.98, 4.68, 25.99], [-9.77, 4.75, 26.59], [-9.74, 0.29, 26.76], [-9.67, 4.25, 28.09], [-5.14, 0.22, 48.87], [-6.19, 3.19, 48.64], [-7.07, 5.42, 48.6], [-9.92, 2.03, 48.25], [-8.79, 3.71, 47.78], [-8.19, 1.05, 47.56], [-7.19, 2.72, 46.85], [-4.46, 5.55, 46.73], [-5.47, 1.69, 46.42], [-6.58, 4.71, 46.32], [-7.85, 2.8, 44.9], [-8.93, 5.78, 44.63], [-4.53, 1.84, 44.43], [-7.18, 4.75, 44.35], [-6.14, 0.14, 43.64], [-5.58, 3.7, 43.48], [-4.53, 5.34, 42.78], [-7.17, 1.99, 42.66], [-8.11, 4.31, 42.49], [-9.21, 1.06, 42.24], [-5.17, 5.4, 40.83], [-6.27, 2.16, 40.58], [-7.21, 4.48, 40.42], [-9.85, 1.13, 40.29], [-8.8, 2.77, 39.59], [-8.24, 0.08, 39.43], [-7.19, 1.72, 38.73], [-4.51, 4.62, 38.6], [-5.45, 0.69, 38.44], [-6.55, 3.7, 38.19], [-7.83, 1.79, 36.77], [-8.93, 4.79, 36.52], [-4.55, 0.86, 36.36], [-7.18, 3.76, 36.23], [-6.14, 5.4, 35.53], [-5.58, 2.71, 35.37], [-4.53, 4.35, 34.64], [-7.2, 1.01, 34.56], [-8.1, 3.32, 34.39], [-9.21, 0.06, 34.14], [-5.12, 4.4, 32.7], [-6.24, 1.14, 32.61], [-7.18, 3.54, 32.24], [-9.86, 0.13, 32.16], [-8.84, 1.8, 31.48], [-8.25, 5.39, 31.28], [-7.13, 0.81, 30.78], [-4.63, 3.77, 30.09], [-5.54, 5.9, 30.4], [-6.55, 2.6, 30.2], [-10.46, 0.22, 48.87], [-0.87, 3.19, 48.64], [-1.75, 5.42, 48.6], [-4.59, 2.03, 48.25], [-3.47, 3.71, 47.78], [-2.86, 1.05, 47.56], [-1.87, 2.72, 46.85], [-9.79, 5.55, 46.73], [-0.14, 1.69, 46.42], [-1.25, 4.71, 46.32], [-2.53, 2.8, 44.9], [-3.6, 5.78, 44.63], [-9.85, 1.84, 44.43], [-1.86, 4.75, 44.35], [-0.81, 0.14, 43.64], [-0.26, 3.7, 43.48], [-9.86, 5.34, 42.78], [-1.85, 1.99, 42.66], [-2.78, 4.31, 42.49], [-3.88, 1.06, 42.24], [-10.49, 5.4, 40.83], [-0.95, 2.16, 40.58], [-1.88, 4.48, 40.42], [-4.52, 1.13, 40.29], [-3.47, 2.77, 39.59], [-2.92, 0.08, 39.43], [-1.87, 1.72, 38.73], [-9.83, 4.62, 38.6], [-0.12, 0.69, 38.44], [-1.22, 3.7, 38.19], [-2.51, 1.79, 36.77], [-3.61, 4.79, 36.52], [-9.87, 0.86, 36.36], [-1.86, 3.76, 36.23], [-0.81, 5.4, 35.53], [-0.26, 2.71, 35.37], [-9.86, 4.34, 34.63], [-1.86, 1.02, 34.56], [-2.78, 3.31, 34.4], [-3.86, 0.07, 34.14], [-10.51, 4.4, 32.7], [-0.94, 1.16, 32.59], [-1.98, 3.54, 32.22], [-4.51, 0.13, 32.15], [-3.53, 1.81, 31.42], [-2.93, 5.4, 31.22], [-1.81, 0.82, 30.74], [-9.95, 3.69, 30.36], [-0.2, 5.91, 30.4], [-1.24, 2.63, 30.17]], "relaxed_positions_A": [[-4.43, 1.88, 7.13], [-4.44, 5.88, 8.51], [-4.43, 1.48, 8.63], [-6.21, 1.51, 9.25], [-4.44, 3.38, 9.38], [-4.44, 4.91, 9.93], [-6.21, 5.21, 10.39], [-4.44, 0.82, 10.87], [-6.21, 1.13, 11.32], [-6.21, 2.66, 11.85], [-4.44, 4.53, 12.02], [-6.21, 4.57, 12.63], [-6.21, 0.15, 12.75], [-4.44, 1.95, 14.12], [-6.21, 4.15, 14.13], [-4.44, 5.95, 15.5], [-4.44, 1.55, 15.65], [-6.21, 1.56, 16.25], [-4.44, 3.43, 16.4], [-4.44, 4.97, 16.93], [-6.21, 5.29, 17.4], [-4.44, 0.85, 17.85], [-6.21, 1.16, 18.32], [-6.21, 2.71, 18.85], [-4.44, 4.58, 19.0], [-6.21, 4.58, 19.6], [-6.21, 0.19, 19.75], [-4.44, 1.99, 21.12], [-6.21, 4.18, 21.13], [-4.42, 6.02, 22.5], [-4.43, 1.62, 22.63], [-6.21, 1.62, 23.23], [-4.43, 3.5, 23.38], [-4.43, 5.03, 23.92], [-6.21, 5.35, 24.39], [-4.43, 0.94, 24.85], [-6.21, 1.25, 25.3], [-6.21, 2.78, 25.85], [-4.43, 4.66, 25.96], [-6.2, 4.69, 26.57], [-6.21, 0.28, 26.74], [-6.06, 4.28, 28.08], [-0.88, 1.88, 7.13], [-0.89, 5.88, 8.51], [-0.89, 1.48, 8.63], [-2.66, 1.51, 9.25], [-0.89, 3.38, 9.38], [-0.89, 4.91, 9.93], [-2.66, 5.21, 10.39], [-0.89, 0.82, 10.87], [-2.67, 1.13, 11.32], [-2.66, 2.66, 11.85], [-0.89, 4.53, 12.02], [-2.66, 4.57, 12.63], [-2.66, 0.15, 12.75], [-0.89, 1.95, 14.12], [-2.66, 4.15, 14.13], [-0.89, 5.95, 15.5], [-0.89, 1.55, 15.65], [-2.66, 1.56, 16.25], [-0.89, 3.43, 16.4], [-0.89, 4.97, 16.93], [-2.66, 5.29, 17.4], [-0.89, 0.85, 17.85], [-2.66, 1.16, 18.32], [-2.66, 2.71, 18.85], [-0.89, 4.58, 19.0], [-2.66, 4.58, 19.6], [-2.66, 0.19, 19.75], [-0.89, 1.99, 21.12], [-2.66, 4.18, 21.13], [-0.88, 6.01, 22.52], [-0.89, 1.63, 22.64], [-2.66, 1.63, 23.25], [-0.89, 3.5, 23.4], [-0.89, 5.04, 23.94], [-2.66, 5.35, 24.42], [-0.89, 0.93, 24.88], [-2.66, 1.25, 25.32], [-2.66, 2.77, 25.88], [-0.89, 4.65, 26.07], [-2.69, 4.68, 26.62], [-2.68, 0.27, 26.77], [-2.89, 4.26, 28.14], [-7.98, 1.88, 7.13], [-7.99, 5.88, 8.51], [-7.98, 1.48, 8.63], [-9.76, 1.51, 9.25], [-7.99, 3.38, 9.38], [-7.99, 4.91, 9.93], [-9.76, 5.21, 10.39], [-7.99, 0.82, 10.87], [-9.76, 1.13, 11.32], [-9.76, 2.66, 11.85], [-7.99, 4.53, 12.02], [-9.76, 4.57, 12.63], [-9.76, 0.15, 12.75], [-7.99, 1.95, 14.12], [-9.76, 4.15, 14.13], [-7.99, 5.95, 15.5], [-7.99, 1.55, 15.65], [-9.76, 1.56, 16.25], [-7.99, 3.43, 16.4], [-7.99, 4.97, 16.93], [-9.76, 5.29, 17.4], [-7.99, 0.85, 17.85], [-9.76, 1.16, 18.32], [-9.76, 2.71, 18.85], [-7.99, 4.58, 19.0], [-9.76, 4.58, 19.6], [-9.76, 0.19, 19.75], [-7.99, 1.99, 21.12], [-9.76, 4.18, 21.13], [-8.0, 6.01, 22.51], [-7.99, 1.62, 22.63], [-9.76, 1.63, 23.24], [-7.99, 3.5, 23.39], [-7.98, 5.03, 23.93], [-9.76, 5.34, 24.43], [-7.99, 0.94, 24.85], [-9.76, 1.25, 25.31], [-9.76, 2.78, 25.85], [-7.98, 4.66, 26.0], [-9.75, 4.7, 26.59], [-9.74, 0.27, 26.76], [-9.66, 4.23, 28.1], [-5.14, 0.23, 48.83], [-6.19, 3.2, 48.6], [-7.07, 5.43, 48.57], [-9.92, 2.04, 48.21], [-8.79, 3.71, 47.74], [-8.19, 1.05, 47.52], [-7.19, 2.73, 46.81], [-4.46, 5.56, 46.69], [-5.47, 1.7, 46.38], [-6.58, 4.72, 46.29], [-7.85, 2.81, 44.86], [-8.93, 5.79, 44.59], [-4.53, 1.85, 44.39], [-7.18, 4.76, 44.32], [-6.13, 0.15, 43.61], [-5.58, 3.7, 43.45], [-4.53, 5.35, 42.75], [-7.17, 1.99, 42.62], [-8.11, 4.32, 42.46], [-9.21, 1.07, 42.21], [-5.17, 5.41, 40.79], [-6.27, 2.17, 40.54], [-7.21, 4.49, 40.38], [-9.85, 1.14, 40.25], [-8.8, 2.78, 39.55], [-8.24, 0.09, 39.39], [-7.19, 1.73, 38.69], [-4.51, 4.63, 38.56], [-5.45, 0.7, 38.4], [-6.55, 3.71, 38.15], [-7.83, 1.79, 36.74], [-8.93, 4.8, 36.49], [-4.54, 0.87, 36.32], [-7.18, 3.77, 36.2], [-6.13, 5.41, 35.5], [-5.58, 2.72, 35.34], [-4.53, 4.36, 34.63], [-7.2, 1.01, 34.56], [-8.11, 3.33, 34.35], [-9.2, 0.06, 34.08], [-5.11, 4.39, 32.66], [-6.25, 1.13, 32.57], [-7.18, 3.54, 32.25], [-9.87, 0.12, 32.14], [-8.85, 1.78, 31.43], [-8.26, 5.37, 31.24], [-7.15, 0.79, 30.76], [-4.62, 3.74, 30.15], [-5.55, 5.9, 30.36], [-6.55, 2.58, 30.17], [-10.46, 0.23, 48.83], [-0.87, 3.2, 48.6], [-1.75, 5.43, 48.57], [-4.59, 2.04, 48.21], [-3.47, 3.71, 47.74], [-2.86, 1.05, 47.52], [-1.87, 2.73, 46.81], [-9.79, 5.56, 46.69], [-0.14, 1.7, 46.38], [-1.25, 4.72, 46.29], [-2.53, 2.81, 44.86], [-3.6, 5.79, 44.59], [-9.85, 1.85, 44.39], [-1.86, 4.76, 44.32], [-0.81, 0.15, 43.61], [-0.26, 3.7, 43.45], [-9.86, 5.35, 42.75], [-1.85, 1.99, 42.62], [-2.78, 4.32, 42.46], [-3.88, 1.07, 42.21], [-10.49, 5.41, 40.79], [-0.95, 2.17, 40.54], [-1.88, 4.49, 40.38], [-4.52, 1.14, 40.25], [-3.47, 2.78, 39.55], [-2.92, 0.09, 39.39], [-1.87, 1.73, 38.69], [-9.83, 4.63, 38.56], [-0.12, 0.7, 38.4], [-1.22, 3.71, 38.15], [-2.51, 1.79, 36.74], [-3.61, 4.8, 36.49], [-9.87, 0.87, 36.32], [-1.86, 3.77, 36.2], [-0.81, 5.41, 35.5], [-0.26, 2.72, 35.34], [-9.86, 4.35, 34.63], [-1.86, 1.02, 34.56], [-2.79, 3.32, 34.36], [-3.85, 0.06, 34.08], [-10.51, 4.4, 32.68], [-0.95, 1.15, 32.55], [-1.97, 3.55, 32.24], [-4.52, 0.13, 32.13], [-3.54, 1.8, 31.37], [-2.93, 5.39, 31.18], [-1.82, 0.81, 30.72], [-9.94, 3.67, 30.38], [-0.22, 5.9, 30.36], [-1.24, 2.6, 30.12]], "largest_force_eV_per_A": 0.021}, "notes_on_the_results": {"warnings": ["The joined cell has next to no gap in r²SCAN, so the offsets depend on how the states there are filled."]}, "run_times": ["structure search with the learned potential PET-MAD and D3 (226 atoms): 1,024 s on 16 vCPUs (AMD EPYC).", "r²SCAN+rVV10 potentials and edges of a bulk crystal in our DFT code, 2 runs (10 to 14 atoms): 6 s each on 16 vCPUs (AMD EPYC).", "HSE06 band edges of a bulk crystal in our DFT code, 2 runs (10 to 14 atoms): 11 to 25 s each on 16 vCPUs (AMD EPYC, Intel Xeon).", "r²SCAN+rVV10 relaxation of a slab in our DFT code, 3 runs (100 to 226 atoms): 82 to 1,077 s each on 16 vCPUs (AMD EPYC, Intel Xeon).", "r²SCAN+rVV10 single point of a slab in our DFT code, 3 runs (100 to 226 atoms): 52 to 264 s each on 16 vCPUs (AMD EPYC, Intel Xeon)."]}